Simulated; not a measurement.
{"material": "Cmcm V₂B₃(010) on P2₁3 RuSi(100)", "family": "metals on semiconductors and insulators", "design": {"substrate": "RuSi", "film": "V2B3", "fit": 1}, "method": "One abrupt interface between two stoichiometric slabs in vacuum, at 0 K, with the film strained to the substrate. Indices are on the axes of each space group's standard setting. Each crystal was relaxed beforehand in r²SCAN+rVV10 in VASP. The learned potential PET-MAD ranked its faces and endings, and with D3 chose the arrangement, and but for magnetic metals and some other magnets set the film's thinning and inner displacements and each slab's far face, which DFT holds as they are. r²SCAN+rVV10 in our DFT code (PAW, 480 eV, dipole correction) relaxed up to 6 Å on each side of the interface, and the same atoms of each slab alone, for up to three pairs of endings. The values are those of the pair with the highest work of separation less the cost of its two cuts, which is the potential's less what the bare slabs gain in DFT. Band edges are those of the unstrained bulk crystals in HSE06, plus any spin–orbit shift from r²SCAN in VASP, lined up by the atoms' potentials in each slab's middle, and followed to the interface along any field there.", "check_against_measurements": {"summary": "The barriers were compared with published measurements on 249 pairs, whatever face was measured and with a pair's two barriers related by its measured gap, and were 0.45 eV off for electrons and 0.53 for holes (root mean square), with the largest misses on wide gaps. Their differences between two substrates under one metal beat predicting none, though for electrons only narrowly without the gaps of over 5 eV, but those between two metals on one substrate didn't: they were 0.44 eV off against 0.38, though 70% of those measured at 0.2 eV or more had the right sign. The works were compared with those of 62 pairs, mostly from liquid drops on ceramics or glass and then raised by 28% (the median by which the solid metals' calculated surface energies exceed their liquids' measured surface tensions), and were 0.76 J/m² too high on average, most of all on nitrides, SiC and diamond, and their differences were worse than predicting none (1.04 against 0.54 J/m²). The dipole is unchecked. Where two metals' barriers were calculated to differ by 0.65 eV or more, the measured difference was typically a third of that, so a ranking of metals is the calculation's, and may not hold in real contacts. The 25 electron barriers that were calculated at 0.6 eV or less, with 1.5 eV or more for holes, were 0.5 eV too low on average. About a fifth of the library was added after this comparison: most of its magnets, ordered alloys and semimetals, every crystal of over 24 atoms, and those with Pr, Nd or a noble gas. Eleven electron barriers with those metals, seven of them Cr's, were then 0.77 eV off, or 0.43 without Cr on BN, which was 2.2 eV too low. Three more were stopped unfinished.", "properties": {"electron barrier": {"bar": "missed, with an error in a change of substrate of 0.63 eV, against a bar of 0.40 and 1.31 for predicting no change", "least_change_taken_as_resolved": "0.65 eV"}, "hole barrier": {"bar": "missed, with an error in a change of substrate of 0.80 eV, against a bar of 0.40 and 1.71 for predicting no change", "least_change_taken_as_resolved": "0.8 eV"}}, "failed": {"a barrier's change between two metals on one substrate": "an error of 0.44 eV, against a bar of 0.40 and 0.38 for predicting no change", "work of separation": "an error in a change of 1.04 J/m², against a bar of 0.45 and 0.54 for predicting no change"}}, "known_limit": "Against measurements of liquid metals on crystals with a gap, this method's works of separation did worse than predicting no change. They are those of ideal, clean faces, and can be many times the measured ones, above all on diamond, SiC and nitrides.", "warnings": ["Nothing tests how far the two crystals would react in time, or whether this interface could be grown. Other faces, endings or oxygen contents can give very different values."], "caution": "Some of these results are doubtful; see the notes after them.", "substrate": {"formula": "RuSi", "space_group": "P2_13", "lattice_lengths_A": [4.701, 4.701, 4.701], "face": "(100)", "cells_in_the_ending": 1, "outer_planes_before_relaxing": "RuSi, RuSi at 1.1 Å, RuSi at 2.4 Å", "on_the_relaxed_bare_face": "each element's outermost atom lies at a depth of 0.0 Å for Ru and 0.1 Å for Si", "hse06_gap_eV": 0.7, "r2scan_rvv10_gap_without_spin_orbit_coupling_eV": 0.3, "spin_orbit_coupling_included": true, "bare_ionisation_energy_eV": 4.97, "bare_electron_affinity_eV": 4.27}, "film": {"formula": "V2B3", "space_group": "Cmcm", "lattice_lengths_A": [3.02, 18.328, 2.968], "face": "(010)", "cells_in_the_ending": 1, "outer_planes_before_relaxing": "V, B at 0.7 Å, B at 1.6 Å, V at 2.5 Å", "on_the_relaxed_bare_face": "each element's outermost atom lies at a depth of 0.0 Å for V and 0.6 Å for B", "note": "The lattice lengths are the unstrained crystal's, and the bare levels the strained film's.", "bare_work_function_eV": 4.18}, "fit": "5 cells of V₂B₃(010) on 2 of RuSi(100), with [201] along [011], in 44.2 Å² and 180 atoms; the film is strained by +0.2% and −1.6% in the plane and +0.4% along its normal", "values": {"electron_barrier_eV": 0.42, "hole_barrier_eV": 0.27, "work_of_separation_J_per_m2": 4.56, "shortest_distance_across_A": 2.27, "interface_dipole_eV": -0.52}, "standard_errors": {"electron_barrier_eV": 0.2, "hole_barrier_eV": 0.2, "interface_dipole_eV": 0.2}, "definitions": {"electron_barrier_eV": "The substrate's conduction edge less the Fermi level.", "hole_barrier_eV": "The Fermi level less the substrate's valence edge.", "work_of_separation_J_per_m2": "The energy to part the interface into two relaxed slabs, with the film still strained.", "shortest_distance_across_A": "The shortest distance between an atom of the substrate and one of the film.", "interface_dipole_eV": "How far joining raises the film's levels against the substrate's, from where a common vacuum level puts them.", "standard_errors": "Rough allowances for tied endings, a field in a slab, charge in r²SCAN's bands or a semimetal's gap on the k-mesh. They aren't statistical, and leave out the method's own error."}, "search": ["the learned potential PET-MAD, with D3's dispersion, relaxed 32 placings, and has a work of separation of 4.95 J/m² for this one", "RuSi ends, before relaxing and in one cell of its face, in RuSi, RuSi at 1.1 Å, RuSi at 2.4 Å", "V₂B₃ ends, before relaxing and in one cell of its face, in V, B at 0.7 Å, B at 1.6 Å, V at 2.5 Å"], "other_endings": [], "bonding": "shortest distance across 2.27 Å (V–Ru, the film's atom first); contacts within 1.17 times their covalent radii and 0.7 Å of both atoms' shortest: V–Ru 15.8 per nm² at 2.27–3.02 Å, V–Si 18.1 per nm² at 2.35–2.97 Å, B–Ru 2.3 per nm² at 2.36 Å", "structure": {"cell_A": [[4.701, 4.701, 0.0], [-4.701, 4.701, 0.0], [0.0, 0.0, 53.76]], "symbols": "Ru Si Si Ru Ru Si Si Ru Ru Si Si Ru Ru Si Si Ru Ru Si Si Ru Ru Si Si Ru Ru Si Si Ru Ru Si Si Ru Ru Si Si Ru Ru Si Si Ru Ru Si Si Ru Ru Si Si Ru Ru Si Si Ru Ru Si Si Ru Ru Si Si Ru Ru Si Si Ru Ru Si Si Ru Ru Si Si Ru Ru Si Si Ru Ru Si Si Ru V B B V B B V B B V V B B V B B V B B V V B B V B B V B B V V B B V B B V B B V V B B V B B V B B V V B B V B B V B B V V B B V B B V B B V V B B V B B V B B V V B B V B B V B B V V B B V B B V B B V", "substrate_atoms": 80, "positions_from_the_learned_potential_A": [[0.49, 2.01, 6.74], [-1.82, 7.5, 6.77], [0.42, 4.34, 7.47], [-1.85, 5.18, 7.62], [1.84, 2.91, 8.95], [-0.42, 6.64, 8.96], [-2.75, 5.13, 9.83], [-0.55, 8.85, 9.97], [0.55, 1.79, 11.19], [-1.93, 7.47, 11.34], [0.41, 4.29, 12.16], [-1.79, 5.27, 12.32], [1.79, 2.92, 13.54], [-0.41, 6.64, 13.69], [-2.76, 5.11, 14.51], [4.14, 4.14, 14.67], [0.56, 1.79, 15.89], [2.76, 2.76, 16.04], [0.41, 4.29, 16.87], [-1.79, 5.27, 17.02], [1.79, 2.92, 18.24], [-0.41, 6.64, 18.39], [-2.76, 5.11, 19.22], [4.14, 4.14, 19.37], [0.56, 1.79, 20.59], [2.76, 2.76, 20.74], [0.41, 4.29, 21.57], [-1.79, 5.27, 21.72], [1.79, 2.92, 22.94], [-0.41, 6.64, 23.09], [-2.77, 5.12, 23.9], [-0.56, 8.83, 24.05], [0.54, 1.8, 25.27], [2.73, 2.8, 25.44], [0.37, 4.28, 26.27], [-1.83, 5.28, 26.32], [1.67, 2.86, 27.67], [-0.33, 6.54, 27.8], [-3.04, 5.29, 28.39], [-0.46, 8.77, 28.49], [0.49, 6.71, 6.74], [-1.82, 2.8, 6.77], [-4.28, 4.34, 7.47], [2.85, 5.18, 7.62], [-2.86, 2.91, 8.95], [-0.42, 1.94, 8.96], [1.95, 5.13, 9.83], [-0.55, 4.15, 9.97], [0.55, 6.49, 11.19], [-1.93, 2.77, 11.34], [-4.29, 4.29, 12.16], [2.92, 5.27, 12.32], [1.79, 7.62, 13.54], [-0.41, 1.94, 13.69], [1.94, 5.11, 14.51], [-0.56, 4.14, 14.67], [0.56, 6.49, 15.89], [-1.94, 2.76, 16.04], [-4.29, 4.29, 16.87], [2.92, 5.27, 17.02], [1.79, 7.62, 18.24], [-0.41, 1.94, 18.39], [1.94, 5.11, 19.22], [-0.56, 4.14, 19.37], [0.56, 6.49, 20.59], [-1.94, 2.76, 20.74], [-4.29, 4.29, 21.57], [2.92, 5.27, 21.72], [1.79, 7.62, 22.94], [-0.41, 1.94, 23.09], [1.93, 5.12, 23.91], [-0.56, 4.15, 24.05], [0.59, 6.5, 25.32], [-1.91, 2.76, 25.45], [-4.2, 4.25, 26.18], [2.92, 5.23, 26.36], [1.87, 7.52, 27.7], [-0.55, 1.93, 28.0], [1.94, 5.02, 28.52], [-0.71, 4.46, 28.77], [1.0, 1.21, 47.02], [0.06, 3.09, 46.5], [-4.17, 4.5, 45.53], [-0.41, 1.68, 44.62], [-4.17, 4.5, 43.79], [0.06, 3.09, 42.94], [1.0, 1.21, 42.07], [3.82, 4.97, 41.21], [-4.17, 4.5, 40.27], [-0.41, 1.68, 39.59], [-4.17, 4.5, 37.95], [-0.41, 1.68, 37.27], [1.0, 1.21, 36.33], [3.82, 4.97, 35.47], [1.01, 1.21, 34.62], [-0.41, 1.68, 33.78], [1.48, 2.61, 32.91], [-0.4, 1.69, 32.07], [1.0, 1.17, 31.18], [0.15, 3.01, 30.45], [0.06, 7.79, 47.02], [3.82, 4.97, 46.5], [-0.41, 6.38, 45.53], [3.35, 3.56, 44.62], [-0.41, 6.38, 43.79], [3.82, 4.97, 42.94], [0.06, 7.79, 42.07], [-1.82, 6.85, 41.21], [-0.41, 6.38, 40.27], [3.35, 3.56, 39.59], [-0.41, 6.38, 37.95], [3.35, 3.56, 37.27], [0.06, 7.79, 36.33], [-1.82, 6.85, 35.47], [0.05, 7.79, 34.62], [3.35, 3.56, 33.76], [-4.18, 4.5, 32.91], [3.33, 3.54, 32.02], [0.02, 7.82, 31.13], [3.78, 5.03, 30.49], [-0.88, 4.97, 47.02], [-1.82, 6.85, 46.5], [-1.35, 3.56, 45.53], [-2.29, 5.44, 44.62], [-1.35, 3.56, 43.79], [-1.82, 6.85, 42.94], [-0.88, 4.97, 42.07], [-2.76, 4.03, 41.21], [-1.35, 3.56, 40.27], [-2.29, 5.44, 39.59], [-1.35, 3.56, 37.95], [-2.29, 5.44, 37.27], [-0.88, 4.97, 36.33], [-2.76, 4.03, 35.47], [-0.88, 4.97, 34.61], [-2.29, 5.44, 33.75], [-0.41, 6.38, 32.89], [-2.27, 5.42, 31.99], [-0.87, 4.93, 31.03], [-1.86, 6.83, 30.33], [-1.82, 2.15, 47.02], [-2.76, 4.03, 46.5], [2.41, 5.44, 45.53], [1.47, 7.32, 44.62], [2.41, 5.44, 43.79], [-2.76, 4.03, 42.94], [-1.82, 2.15, 42.07], [1.0, 5.91, 41.21], [2.41, 5.44, 40.27], [1.47, 7.32, 39.59], [2.41, 5.44, 37.95], [1.47, 7.32, 37.27], [-1.82, 2.15, 36.33], [1.0, 5.91, 35.47], [-1.82, 2.15, 34.62], [1.47, 7.32, 33.77], [-1.35, 3.56, 32.9], [1.45, 7.34, 32.05], [-1.82, 2.18, 31.19], [-2.8, 3.98, 30.43], [1.94, 4.03, 47.02], [1.0, 5.91, 46.5], [1.47, 2.62, 45.53], [0.53, 4.5, 44.62], [1.47, 2.62, 43.79], [1.0, 5.91, 42.94], [1.94, 4.03, 42.07], [0.06, 3.09, 41.21], [1.47, 2.62, 40.27], [0.53, 4.5, 39.59], [1.47, 2.62, 37.95], [0.53, 4.5, 37.27], [1.94, 4.03, 36.33], [0.06, 3.09, 35.47], [1.94, 4.03, 34.61], [0.53, 4.5, 33.75], [2.4, 5.45, 32.91], [0.52, 4.5, 32.01], [1.93, 4.04, 31.15], [0.99, 6.0, 30.44]], "relaxed_positions_A": [[0.49, 2.01, 6.74], [-1.82, 7.5, 6.77], [0.42, 4.34, 7.47], [-1.85, 5.18, 7.62], [1.84, 2.91, 8.95], [-0.42, 6.64, 8.96], [-2.75, 5.13, 9.83], [-0.55, 8.85, 9.97], [0.55, 1.79, 11.19], [-1.93, 7.47, 11.34], [0.41, 4.29, 12.16], [-1.79, 5.27, 12.32], [1.79, 2.92, 13.54], [-0.41, 6.64, 13.69], [-2.76, 5.11, 14.51], [4.14, 4.14, 14.67], [0.56, 1.79, 15.89], [2.76, 2.76, 16.04], [0.41, 4.29, 16.87], [-1.79, 5.27, 17.02], [1.79, 2.92, 18.24], [-0.41, 6.64, 18.39], [-2.76, 5.11, 19.22], [4.14, 4.14, 19.37], [0.56, 1.79, 20.59], [2.76, 2.76, 20.74], [0.41, 4.29, 21.57], [-1.79, 5.27, 21.72], [1.79, 2.92, 22.94], [-0.41, 6.64, 23.09], [-2.77, 5.12, 23.91], [-0.56, 8.82, 24.05], [0.55, 1.79, 25.26], [2.73, 2.79, 25.45], [0.39, 4.27, 26.28], [-1.82, 5.28, 26.32], [1.7, 2.86, 27.68], [-0.34, 6.51, 27.83], [-3.05, 5.27, 28.39], [-0.47, 8.74, 28.54], [0.49, 6.71, 6.74], [-1.82, 2.8, 6.77], [-4.28, 4.34, 7.47], [2.85, 5.18, 7.62], [-2.86, 2.91, 8.95], [-0.42, 1.94, 8.96], [1.95, 5.13, 9.83], [-0.55, 4.15, 9.97], [0.55, 6.49, 11.19], [-1.93, 2.77, 11.34], [-4.29, 4.29, 12.16], [2.92, 5.27, 12.32], [1.79, 7.62, 13.54], [-0.41, 1.94, 13.69], [1.94, 5.11, 14.51], [-0.56, 4.14, 14.67], [0.56, 6.49, 15.89], [-1.94, 2.76, 16.04], [-4.29, 4.29, 16.87], [2.92, 5.27, 17.02], [1.79, 7.62, 18.24], [-0.41, 1.94, 18.39], [1.94, 5.11, 19.22], [-0.56, 4.14, 19.37], [0.56, 6.49, 20.59], [-1.94, 2.76, 20.74], [-4.29, 4.29, 21.57], [2.92, 5.27, 21.72], [1.79, 7.62, 22.94], [-0.41, 1.94, 23.09], [1.94, 5.11, 23.92], [-0.56, 4.14, 24.05], [0.59, 6.48, 25.3], [-1.9, 2.74, 25.47], [-4.19, 4.25, 26.2], [2.95, 5.21, 26.39], [1.86, 7.5, 27.69], [-0.52, 1.9, 28.09], [1.94, 5.01, 28.57], [-0.75, 4.41, 28.77], [0.97, 1.24, 47.07], [0.03, 3.12, 46.55], [-4.2, 4.53, 45.58], [-0.44, 1.71, 44.67], [-4.2, 4.53, 43.84], [0.03, 3.12, 42.99], [0.97, 1.24, 42.12], [3.79, 5.01, 41.26], [-4.2, 4.53, 40.32], [-0.44, 1.71, 39.64], [-4.2, 4.53, 38.0], [-0.44, 1.71, 37.32], [0.97, 1.24, 36.38], [3.79, 5.0, 35.52], [0.98, 1.24, 34.66], [-0.44, 1.71, 33.81], [1.46, 2.65, 32.92], [-0.43, 1.72, 32.1], [0.98, 1.2, 31.17], [0.11, 3.05, 30.48], [0.03, 7.82, 47.07], [3.79, 5.0, 46.55], [-0.44, 6.41, 45.58], [3.32, 3.59, 44.67], [-0.44, 6.41, 43.84], [3.79, 5.0, 42.99], [0.03, 7.83, 42.12], [-1.85, 6.89, 41.26], [-0.44, 6.41, 40.32], [3.32, 3.59, 39.64], [-0.44, 6.42, 38.0], [3.32, 3.59, 37.32], [0.03, 7.83, 36.38], [-1.85, 6.89, 35.52], [0.03, 7.82, 34.65], [3.32, 3.59, 33.78], [-4.19, 4.53, 32.93], [3.31, 3.58, 32.03], [-0.01, 7.86, 31.12], [3.75, 5.09, 30.5], [-0.91, 5.0, 47.07], [-1.85, 6.88, 46.55], [-1.38, 3.59, 45.58], [-2.32, 5.48, 44.67], [-1.38, 3.59, 43.84], [-1.85, 6.89, 42.99], [-0.91, 5.0, 42.12], [-2.79, 4.06, 41.26], [-1.38, 3.59, 40.32], [-2.32, 5.47, 39.64], [-1.38, 3.59, 38.0], [-2.32, 5.47, 37.32], [-0.91, 5.0, 36.38], [-2.79, 4.06, 35.52], [-0.91, 5.01, 34.65], [-2.31, 5.47, 33.78], [-0.44, 6.41, 32.93], [-2.29, 5.46, 32.01], [-0.89, 4.97, 31.06], [-1.87, 6.86, 30.35], [-1.85, 2.18, 47.07], [-2.79, 4.06, 46.55], [2.38, 5.47, 45.58], [1.44, 7.36, 44.67], [2.38, 5.47, 43.84], [-2.79, 4.06, 42.99], [-1.85, 2.18, 42.12], [0.97, 5.95, 41.26], [2.38, 5.47, 40.32], [1.44, 7.36, 39.64], [2.38, 5.47, 38.0], [1.44, 7.36, 37.32], [-1.85, 2.18, 36.38], [0.97, 5.94, 35.52], [-1.85, 2.19, 34.66], [1.44, 7.36, 33.8], [-1.38, 3.6, 32.94], [1.42, 7.37, 32.07], [-1.85, 2.21, 31.19], [-2.8, 4.01, 30.46], [1.91, 4.06, 47.07], [0.97, 5.94, 46.55], [1.44, 2.65, 45.58], [0.5, 4.54, 44.67], [1.44, 2.65, 43.84], [0.97, 5.95, 42.99], [1.91, 4.06, 42.12], [0.03, 3.12, 41.26], [1.44, 2.65, 40.32], [0.5, 4.53, 39.64], [1.44, 2.65, 38.0], [0.5, 4.53, 37.32], [1.91, 4.06, 36.38], [0.03, 3.12, 35.52], [1.91, 4.06, 34.65], [0.5, 4.53, 33.78], [2.38, 5.48, 32.94], [0.5, 4.54, 32.02], [1.91, 4.07, 31.16], [0.95, 6.04, 30.45]], "largest_force_eV_per_A": 0.068}, "notes_on_the_results": {"warnings": ["Alone, the slab of RuSi has states deep in its gap, as a face that isn't fully reconstructed does. Its bare levels, the dipole and the work may therefore be far from a real surface's, and so may the line-up where the crystals hardly bond.", "The Fermi level has reached r²SCAN's own valence band, whose carriers hold it back, so the barriers are less sure. The edges are read just behind the relaxed atoms."]}, "run_times": ["structure search with the learned potential PET-MAD and D3 (180 atoms): 300 s on 16 vCPUs (AMD EPYC).", "r²SCAN+rVV10 potentials and edges of a bulk crystal in our DFT code (8 atoms): 6 s on 16 vCPUs (AMD EPYC).", "HSE06 band edges of a bulk crystal in our DFT code (8 atoms): 9 s on 16 vCPUs (AMD EPYC).", "r²SCAN+rVV10 relaxation of a slab in our DFT code, 3 runs (80 to 180 atoms): 74 to 778 s each on 16 vCPUs (AMD EPYC, Intel Xeon).", "r²SCAN+rVV10 single point of a slab in our DFT code (180 atoms): 307 s on 60 vCPUs (Intel Xeon).", "r²SCAN+rVV10 single point of a slab in our DFT code, 2 runs (80 to 100 atoms): 49 to 202 s each on 16 vCPUs (AMD EPYC)."]}